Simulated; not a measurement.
{"formula": "Mn3S4", "space_group": "P-1", "property": "orbital make-up of the electronic states", "method": {"name": "r²SCAN, with Löwdin's projections of the states", "program": "our DFT code", "known_error": "In our tests on 61 crystals, our DFT code and VASP agreed within 0.05 eV on a centre and 1 point on a share nine times in ten, but another choice of orbitals often changes a share by 10 to 60% of itself, and typically moves a centre by 0.1 eV, or by 0.3 for an early metal's d and 0.7 for a metal's p."}, "notes": ["Our DFT code projects the states on free atoms' orbitals, made orthogonal by Löwdin's method, and our own script averages over energy, so counts and shares are approximate.", "A shell's centre is the mean energy of the middle 80% of its filled states, over all its element's atoms, and its marks are the means around their 10% and 90% points. Its count includes its share of the bonds, so a formally empty shell has one too.", "Energies are from the Fermi level, and states are counted down to −12 eV, or −17 for S 3p. A shell may have gaps between its marks, so its centre is a mean and needn't be a level. Weight in a distant band can pull a mark far out, and the centre too.", "Densities of states are of both spins, and are converged to about 5%, except beside narrow peaks and in dips. Those at the Fermi level are averaged over about 0.1 eV, so beside a steep edge they take in its tail.", "The rest of the states lies in shells that aren't named, such as most elements' outer s, or in no orbital, as between the atoms. Most metals' empty p shells aren't projected on, so their neighbours' counts and shares take in part of that weight.", "The remaining notes are on the crystal's structure and ground state.", "r²SCAN can give a metal moments that are too large, or that the real one lacks, and can choose the wrong order.", "r²SCAN's large moments on Mn made several metals' volumes over 5% too large in our tests."], "caution": "The crystal's structure or ground state is in some doubt; see the notes after the results.", "structure": {"cell": {"a": 3.779, "b": 9.234, "c": 9.318, "alpha": 61.44, "beta": 88, "gamma": 89.21}, "sites": [["Mn", "2i", 0.2227, 0.472, 0.1548], ["Mn", "2i", 0.2345, 0.6519, 0.3847], ["Mn", "2i", 0.2358, 0.8692, 0.9814], ["S", "2i", 0.153, 0.3319, 0.8287], ["S", "2i", 0.2784, 0.359, 0.4438], ["S", "2i", 0.2838, 0.9605, 0.1762], ["S", "2i", 0.2864, 0.6801, 0.8716]], "relaxed_in": "r²SCAN", "starting_structure": "a guess, made by putting other elements into another crystal's structure, and relaxing or resizing it with learned potentials"}, "values": {"filled_shells": {"Mn 3d": {"electrons_per_atom": 5.3, "centre_eV": -3.51, "lower_mark_eV": -5.2, "upper_mark_eV": -1.5}, "S 3p": {"electrons_per_atom": 4.8, "centre_eV": -3.65, "lower_mark_eV": -5.8, "upper_mark_eV": -1.3}}, "states_at_the_fermi_level_per_eV_per_atom": 0.1, "mean_states_per_eV_per_atom_in_ranges_from_the_fermi_level": {"−1.5 to 0 eV": 0.4, "−0.3 to 0 eV": 0.18, "0 to 0.3 eV": 0.41, "0 to 1.5 eV": 0.37}, "shares_at_the_fermi_level_percent": {"S 3p": 52, "Mn 3d": 42, "the rest": 6}, "states_at_the_fermi_level_per_eV_per_atom_of_its_element": {"Mn 3d": 0.1, "S 3p": 0.093}}, "ground_state": {"method": "r²SCAN", "program": "our DFT code", "energy_above_hull_meV_per_atom": 76, "magnetic_order": "antiferromagnetic"}, "notes_on_the_results": {"notes": ["Within 1.5 eV of the Fermi level the density of states, per eV and atom and averaged over about 0.1 eV, is highest (1.02) at +1.45 eV. Within 1.5 eV of the Fermi level it is lowest (0.008) at +0.80 eV.", "The remaining notes are on the crystal's structure and ground state.", "The crystal's relaxation began in space group P6_3/m with 14 atoms in the primitive cell, and didn't keep that symmetry.", "Another structure of this formula, one built by analogy with a form of V₃S₄, in space group P-1 too but 10% smaller in volume, lies 54 meV per atom below the crystal.", "Against the structure on which the magnetic orders were first compared, the lowest one's relaxation strains the crystal by up to 4.3% and shifts atoms by up to 0.36 Å.", "The ground state's bands, in r²SCAN, touch or overlap only slightly, and that functional can close a real gap."]}, "run_times": {"this_property": ["Our DFT code, r²SCAN single point with density of states (28 atoms, 5×5×5 k-mesh, 576-point k-mesh for the density of states, spin-polarised): 22 min on 16 vCPUs (Intel Xeon)."]}}